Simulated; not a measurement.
{"material": "R-3m Ba₃Nb₂O₈(0001) on Fm-3m PbS(100)", "family": "junctions of semiconductors and insulators", "design": {"substrate": "PbS", "film": "Ba3Nb2O8", "fit": 1}, "method": "One abrupt interface between two stoichiometric slabs in vacuum, at 0 K, with the film strained to the substrate. Indices are on the axes of each space group's standard setting. Each crystal was relaxed beforehand in r²SCAN+rVV10 in VASP. The learned potential PET-MAD ranked its faces and endings, and with D3 chose the arrangement, and but for magnetic metals and some other magnets set the film's thinning and inner displacements and each slab's far face, which DFT holds as they are. r²SCAN+rVV10 in our DFT code (PAW, 480 eV, dipole correction) relaxed up to 6 Å on each side of the interface, and the same atoms of each slab alone, for up to three pairs of endings. The values are those of the pair with the highest work of separation less the cost of its two cuts, which is the potential's less what the bare slabs gain in DFT. Band edges are those of the unstrained bulk crystals in HSE06, plus any spin–orbit shift, lined up by the atoms' potentials in each slab's middle, and followed to the interface along any field there. The spin–orbit shifts of PbS are HSE06's own, on that build. They're how far the whole zone's edges move, against the mean potential, when the coupling is turned on. The spin–orbit shifts of Ba₃Nb₂O₈ are from r²SCAN in VASP.", "check_against_measurements": {"summary": "The valence offsets were compared with published measurements on 103 pairs, whatever face was measured, and the conduction offsets on 40, many of them derived from measured gaps. They were 0.91 and 0.93 eV off (root mean square). Half of the valence offsets were within 0.38 eV, but 19 missed by over 1 eV, and the worst by 3.9 eV. Sorted afterwards, those with a face that is said to be made neutral by a partly filled plane, or with a warning of a field, did no better than predicting no change, and those with a gap of over 6 eV were about 1.2 eV off. The work and the dipole are unchecked. About a fifth of the library was added after this comparison: most of its magnets, ordered alloys and semimetals, every crystal of over 24 atoms, and those with Pr, Nd or a noble gas.", "properties": {"valence offset": {"bar": "missed, with a mean error in a change of 0.92 eV, against a bar of 0.35 and 1.76 for predicting no change", "least_change_taken_as_resolved": "0.95 eV"}, "conduction offset": {"bar": "missed, with a mean error in a change of 0.70 eV, against a bar of 0.35 and 1.42 for predicting no change", "least_change_taken_as_resolved": "0.95 eV"}}}, "known_limit": "Our DFT code often warns that a k-mesh, which is shifted off Γ, lacks the crystal's symmetry. For 107 bulk crystals with that warning, the HSE06 gaps were within 0.1 eV of VASP's. Its effect on the slabs is untested.", "warnings": ["Nothing tests how far the two crystals would react in time, or whether this interface could be grown. Other faces, endings or oxygen contents can give very different values."], "caution": "Some of these results are doubtful; see the notes after them.", "substrate": {"formula": "PbS", "space_group": "Fm-3m", "lattice_lengths_A": [5.944, 5.944, 5.944], "face": "(100)", "cells_in_the_ending": 1, "outer_planes_before_relaxing": "PbS, PbS at 3.0 Å", "on_the_relaxed_bare_face": "each element's outermost atom lies at a depth of 0.0 Å for Pb and 0.0 Å for S", "hse06_gap_eV": 0.3, "r2scan_rvv10_gap_without_spin_orbit_coupling_eV": 0.59, "spin_orbit_coupling_included": true, "bare_ionisation_energy_eV": 4.4, "bare_electron_affinity_eV": 4.1}, "film": {"formula": "Ba3Nb2O8", "space_group": "R-3m", "lattice_lengths_A": [6.006, 6.006, 21.349], "face": "(0001)", "cells_in_the_ending": 1, "outer_planes_before_relaxing": "Ba, O₃ at 0.7 Å, Nb at 1.3 Å, O at 2.6 Å", "on_the_relaxed_bare_face": "each element's outermost atom lies at a depth of 0.0 Å for Ba, 0.5 Å for O and 1.2 Å for Nb", "note": "The lattice lengths are the unstrained crystal's, and the bare levels the strained film's.", "hse06_gap_eV": 6.19, "r2scan_rvv10_gap_without_spin_orbit_coupling_eV": 5.24, "spin_orbit_coupling_included": true, "bare_ionisation_energy_eV": 5.34, "bare_electron_affinity_eV": -0.85}, "fit": "3 cells of Ba₃Nb₂O₈(0001) on 5 of PbS(100), with [1-210] along [001], in 88.3 Å² and 197 atoms; the film is strained by −1.0% and −4.8% in the plane and +2.3% along its normal", "values": {"valence_offset_eV": -3.1, "conduction_offset_eV": 2.78, "work_of_separation_J_per_m2": 0.51, "shortest_distance_across_A": 2.39, "interface_dipole_eV": -2.17, "alignment": "straddling (type I), with the lower conduction edge in PbS and the higher valence edge in PbS"}, "standard_errors": {}, "definitions": {"valence_offset_eV": "The film's valence edge less the substrate's.", "conduction_offset_eV": "The film's conduction edge less the substrate's.", "work_of_separation_J_per_m2": "The energy to part the interface into two relaxed slabs, with the film still strained.", "shortest_distance_across_A": "The shortest distance between an atom of the substrate and one of the film.", "interface_dipole_eV": "How far joining raises the film's levels against the substrate's, from where a common vacuum level puts them."}, "search": ["the learned potential PET-MAD, with D3's dispersion, relaxed 32 placings, and has a work of separation of 0.45 J/m² for this one", "PbS ends, before relaxing and in one cell of its face, in PbS, PbS at 3.0 Å", "Ba₃Nb₂O₈ ends, before relaxing and in one cell of its face, in Ba, O₃ at 0.7 Å, Nb at 1.3 Å, O at 2.6 Å"], "other_endings": [], "bonding": "shortest distance across 2.39 Å (O–Pb, the film's atom first); contacts within 1.17 times their covalent radii and 0.7 Å of both atoms' shortest: O–Pb 2.3 per nm² at 2.39–2.40 Å, Ba–S 4.5 per nm² at 3.19–3.36 Å, Ba–Pb 4.5 per nm² at 3.50–3.76 Å", "structure": {"cell_A": [[4.203, 4.203, 0.0], [-12.61, 8.407, 0.0], [0.0, 0.0, 57.6]], "symbols": "Pb S Pb S Pb S Pb S Pb S Pb S Pb S Pb S Pb S Pb S Pb S Pb S Pb S Pb S Pb S Pb S Pb S Pb S Pb S Pb S Pb S Pb S Pb S Pb S Pb S Pb S Pb S Pb S Pb S Pb S Pb S Pb S Pb S Pb S Pb S Pb S Pb S Pb S Pb S Pb S Ba O O O Nb O Ba O Nb O O O Ba Ba O O O Nb O Ba O Nb O O O Ba Ba O O O Nb O Ba O Nb O O O Ba Ba O O O Nb O Ba O Nb O O O Ba Ba O O O Nb O Ba O Nb O O O Ba Ba O O O Nb O Ba O Nb O O O Ba Ba O O O Nb O Ba O Nb O O O Ba Ba O O O Nb O Ba O Nb O O O Ba Ba O O O Nb O Ba O Nb O O O Ba", "substrate_atoms": 80, "positions_from_the_learned_potential_A": [[-6.3, 10.51, 6.94], [-8.4, 8.41, 6.98], [-8.4, 8.4, 9.76], [-6.3, 10.51, 9.72], [-6.3, 10.51, 12.87], [-8.41, 8.41, 12.87], [-8.41, 8.41, 15.84], [-6.3, 10.51, 15.84], [-6.3, 10.51, 18.81], [-8.41, 8.41, 18.81], [-8.41, 8.41, 21.79], [-6.3, 10.51, 21.79], [-6.43, 10.43, 24.75], [-8.54, 8.28, 24.87], [-8.59, 8.06, 27.58], [-6.38, 10.35, 27.6], [-2.1, 6.31, 6.94], [-4.2, 4.21, 6.98], [-4.2, 4.2, 9.76], [-2.1, 6.3, 9.72], [-2.1, 6.3, 12.87], [-4.2, 4.2, 12.87], [-4.2, 4.2, 15.84], [-2.1, 6.3, 15.84], [-2.1, 6.3, 18.81], [-4.2, 4.2, 18.81], [-4.2, 4.2, 21.79], [-2.1, 6.3, 21.79], [-2.03, 6.37, 24.93], [-4.18, 4.21, 24.7], [-3.13, 4.77, 29.25], [-1.78, 6.65, 27.77], [-6.3, 6.31, 6.94], [-4.2, 8.41, 6.98], [-4.2, 8.4, 9.76], [-6.3, 6.3, 9.72], [-6.3, 6.3, 12.87], [-4.2, 8.41, 12.87], [-4.2, 8.41, 15.84], [-6.3, 6.3, 15.84], [-6.3, 6.3, 18.81], [-4.2, 8.41, 18.81], [-4.2, 8.41, 21.79], [-6.3, 6.3, 21.79], [-6.25, 6.13, 24.87], [-4.28, 8.33, 24.89], [-4.47, 8.25, 27.59], [-6.36, 6.28, 27.69], [-10.5, 10.51, 6.94], [0.01, 0.01, 6.98], [-8.4, 12.61, 9.76], [-10.5, 10.51, 9.72], [2.1, 2.1, 12.87], [0.0, 0.0, 12.87], [0.0, 0.0, 15.84], [2.1, 2.1, 15.84], [2.1, 2.1, 18.81], [0.0, 0.0, 18.81], [0.0, 0.0, 21.79], [-10.51, 10.51, 21.79], [2.07, 2.1, 24.95], [-8.42, 12.57, 24.9], [-8.49, 12.51, 27.64], [2.14, 2.16, 27.74], [-2.1, 2.1, 6.94], [0.01, 4.21, 6.98], [0.0, 4.2, 9.76], [-2.1, 2.1, 9.72], [-2.1, 2.1, 12.87], [0.0, 4.2, 12.87], [0.0, 4.2, 15.84], [-2.1, 2.1, 15.84], [-2.1, 2.1, 18.81], [0.0, 4.2, 18.81], [0.0, 4.2, 21.79], [-2.1, 2.1, 21.79], [-2.09, 2.31, 24.83], [0.13, 4.37, 24.96], [0.25, 4.65, 27.7], [-1.91, 2.21, 27.66], [2.71, 3.45, 50.66], [-2.34, 2.35, 50.09], [0.21, 4.07, 50.0], [0.29, 1.1, 50.08], [0.33, 5.8, 49.4], [2.75, 3.49, 48.19], [-0.64, 2.51, 47.93], [0.35, 5.92, 47.54], [2.65, 3.49, 46.33], [0.99, 3.03, 45.68], [-1.1, 0.95, 45.68], [-1.76, 3.69, 45.66], [0.31, 5.83, 44.99], [-0.61, 2.55, 43.51], [-1.29, 5.34, 42.81], [-3.4, 3.22, 42.81], [1.46, 4.69, 42.83], [2.66, 3.48, 42.16], [-0.59, 2.53, 40.91], [0.32, 5.82, 40.61], [-2.98, 4.91, 40.3], [-0.62, 2.56, 39.06], [-2.28, 2.1, 38.4], [-0.17, 4.22, 38.4], [-0.82, 6.96, 38.38], [-2.96, 4.9, 37.71], [0.33, 5.82, 36.23], [1.05, 3.0, 35.54], [-1.07, 0.89, 35.53], [-1.81, 3.75, 35.56], [-0.61, 2.55, 34.88], [-0.02, 5.57, 33.52], [-2.97, 4.92, 33.37], [-0.77, 2.42, 33.04], [0.1, 5.78, 31.68], [-1.37, 4.92, 30.83], [-3.98, 3.36, 31.23], [1.58, 4.92, 31.09], [-0.45, 2.31, 30.51], [-8.5, 6.26, 50.66], [-9.34, 9.35, 50.09], [-6.8, 11.07, 50.0], [-6.71, 8.11, 50.08], [-10.88, 8.6, 49.4], [-8.46, 6.29, 48.19], [-7.65, 9.51, 47.93], [-10.85, 8.72, 47.54], [-8.56, 6.3, 46.33], [-6.02, 10.04, 45.68], [-8.11, 7.96, 45.68], [-8.76, 10.7, 45.66], [-10.9, 8.63, 44.99], [-7.61, 9.55, 43.51], [-8.29, 12.35, 42.81], [-10.41, 10.23, 42.81], [-9.75, 7.49, 42.83], [-8.55, 6.28, 42.16], [-7.6, 9.53, 40.91], [-10.89, 8.63, 40.61], [2.62, 3.51, 40.3], [-7.63, 9.57, 39.06], [-9.29, 9.11, 38.4], [-7.17, 11.23, 38.4], [0.58, 1.36, 38.38], [2.65, 3.5, 37.71], [-10.88, 8.62, 36.23], [-5.96, 10.01, 35.54], [-8.07, 7.89, 35.53], [-8.82, 10.76, 35.56], [-7.61, 9.56, 34.88], [-10.85, 8.2, 33.69], [2.71, 3.65, 33.29], [-7.68, 9.43, 33.03], [-10.79, 8.59, 31.87], [-8.19, 12.3, 31.09], [-10.57, 10.37, 31.47], [-9.46, 7.68, 31.04], [-7.62, 9.64, 30.55], [-2.9, 4.86, 50.66], [-3.74, 7.95, 50.09], [-5.4, 5.47, 50.0], [-1.11, 6.71, 50.08], [-5.27, 7.2, 49.4], [-2.85, 4.89, 48.19], [-2.04, 8.11, 47.93], [-5.25, 7.32, 47.54], [-2.95, 4.9, 46.33], [-4.62, 4.44, 45.68], [-2.5, 6.56, 45.68], [-7.36, 5.09, 45.66], [-5.29, 7.23, 44.99], [-2.01, 8.15, 43.51], [-6.89, 6.74, 42.81], [-4.8, 8.83, 42.81], [-4.15, 6.09, 42.83], [-2.94, 4.88, 42.16], [-1.99, 8.13, 40.91], [-5.29, 7.23, 40.61], [-8.58, 6.31, 40.3], [-2.02, 8.17, 39.06], [-3.68, 7.7, 38.4], [-5.77, 5.62, 38.4], [-6.43, 8.36, 38.38], [-8.56, 6.3, 37.71], [-5.28, 7.22, 36.23], [-4.55, 4.41, 35.54], [-2.47, 6.49, 35.53], [-7.41, 5.15, 35.56], [-2.03, 8.15, 34.86], [-5.06, 7.01, 33.67], [-8.52, 6.4, 33.35], [-2.16, 8.15, 33.01], [-5.19, 7.29, 31.84], [-6.83, 6.77, 31.27], [-4.93, 9.0, 31.27], [-3.92, 6.27, 30.91], [-6.46, 4.31, 30.43]], "relaxed_positions_A": [[-6.3, 10.51, 6.94], [-8.4, 8.41, 6.98], [-8.4, 8.4, 9.76], [-6.3, 10.51, 9.72], [-6.3, 10.51, 12.87], [-8.41, 8.41, 12.87], [-8.41, 8.41, 15.84], [-6.3, 10.51, 15.84], [-6.3, 10.51, 18.81], [-8.41, 8.41, 18.81], [-8.41, 8.41, 21.79], [-6.3, 10.51, 21.79], [-6.44, 10.42, 24.73], [-8.53, 8.28, 24.85], [-8.6, 8.06, 27.56], [-6.39, 10.35, 27.59], [-2.1, 6.31, 6.94], [-4.2, 4.21, 6.98], [-4.2, 4.2, 9.76], [-2.1, 6.3, 9.72], [-2.1, 6.3, 12.87], [-4.2, 4.2, 12.87], [-4.2, 4.2, 15.84], [-2.1, 6.3, 15.84], [-2.1, 6.3, 18.81], [-4.2, 4.2, 18.81], [-4.2, 4.2, 21.79], [-2.1, 6.3, 21.79], [-2.02, 6.38, 24.92], [-4.17, 4.22, 24.71], [-3.15, 4.76, 29.21], [-1.75, 6.67, 27.76], [-6.3, 6.31, 6.94], [-4.2, 8.41, 6.98], [-4.2, 8.4, 9.76], [-6.3, 6.3, 9.72], [-6.3, 6.3, 12.87], [-4.2, 8.41, 12.87], [-4.2, 8.41, 15.84], [-6.3, 6.3, 15.84], [-6.3, 6.3, 18.81], [-4.2, 8.41, 18.81], [-4.2, 8.41, 21.79], [-6.3, 6.3, 21.79], [-6.25, 6.13, 24.86], [-4.28, 8.34, 24.88], [-4.47, 8.26, 27.58], [-6.33, 6.28, 27.68], [-10.5, 10.51, 6.94], [0.01, 0.01, 6.98], [-8.4, 12.61, 9.76], [-10.5, 10.51, 9.72], [2.1, 2.1, 12.87], [0.0, 0.0, 12.87], [0.0, 0.0, 15.84], [2.1, 2.1, 15.84], [2.1, 2.1, 18.81], [0.0, 0.0, 18.81], [0.0, 0.0, 21.79], [-10.51, 10.51, 21.79], [2.05, 2.09, 24.94], [-8.43, 12.56, 24.89], [-8.48, 12.49, 27.64], [2.16, 2.09, 27.76], [-2.1, 2.1, 6.94], [0.01, 4.21, 6.98], [0.0, 4.2, 9.76], [-2.1, 2.1, 9.72], [-2.1, 2.1, 12.87], [0.0, 4.2, 12.87], [0.0, 4.2, 15.84], [-2.1, 2.1, 15.84], [-2.1, 2.1, 18.81], [0.0, 4.2, 18.81], [0.0, 4.2, 21.79], [-2.1, 2.1, 21.79], [-2.08, 2.31, 24.82], [0.13, 4.37, 24.95], [0.24, 4.67, 27.7], [-1.92, 2.24, 27.66], [2.71, 3.46, 50.64], [-2.34, 2.35, 50.08], [0.21, 4.07, 49.98], [0.29, 1.11, 50.06], [0.33, 5.81, 49.38], [2.75, 3.49, 48.17], [-0.64, 2.52, 47.91], [0.35, 5.93, 47.53], [2.65, 3.5, 46.31], [0.99, 3.04, 45.66], [-1.1, 0.96, 45.66], [-1.76, 3.7, 45.64], [0.31, 5.84, 44.97], [-0.61, 2.55, 43.49], [-1.29, 5.35, 42.8], [-3.4, 3.23, 42.8], [1.46, 4.69, 42.82], [2.66, 3.49, 42.14], [-0.59, 2.54, 40.89], [0.32, 5.83, 40.59], [-2.98, 4.92, 40.29], [-0.62, 2.57, 39.04], [-2.28, 2.11, 38.38], [-0.17, 4.23, 38.38], [-0.82, 6.97, 38.36], [-2.96, 4.9, 37.69], [0.33, 5.82, 36.21], [1.05, 3.01, 35.52], [-1.07, 0.89, 35.52], [-1.81, 3.76, 35.54], [-0.61, 2.56, 34.86], [-0.02, 5.56, 33.48], [-2.97, 4.91, 33.34], [-0.79, 2.41, 33.03], [0.09, 5.77, 31.64], [-1.38, 4.9, 30.81], [-3.98, 3.35, 31.19], [1.57, 4.91, 31.06], [-0.44, 2.31, 30.48], [-8.5, 6.26, 50.64], [-9.34, 9.36, 50.08], [-6.8, 11.08, 49.98], [-6.71, 8.11, 50.06], [-10.88, 8.61, 49.38], [-8.46, 6.3, 48.17], [-7.65, 9.52, 47.91], [-10.86, 8.73, 47.53], [-8.56, 6.3, 46.31], [-6.02, 10.05, 45.66], [-8.11, 7.97, 45.66], [-8.76, 10.7, 45.64], [-10.9, 8.64, 44.97], [-7.61, 9.56, 43.49], [-8.29, 12.35, 42.8], [-10.41, 10.23, 42.8], [-9.75, 7.5, 42.82], [-8.55, 6.29, 42.14], [-7.6, 9.54, 40.89], [-10.89, 8.63, 40.59], [2.62, 3.52, 40.29], [-7.63, 9.57, 39.04], [-9.29, 9.11, 38.38], [-7.17, 11.24, 38.38], [0.58, 1.36, 38.36], [2.64, 3.5, 37.69], [-10.88, 8.62, 36.21], [-5.96, 10.02, 35.52], [-8.07, 7.9, 35.52], [-8.82, 10.76, 35.54], [-7.61, 9.57, 34.86], [-10.88, 8.15, 33.66], [2.71, 3.67, 33.27], [-7.7, 9.39, 33.02], [-10.8, 8.58, 31.85], [-8.2, 12.31, 31.06], [-10.56, 10.36, 31.47], [-9.48, 7.66, 31.01], [-7.63, 9.64, 30.53], [-2.9, 4.86, 50.64], [-3.74, 7.96, 50.08], [-5.4, 5.47, 49.98], [-1.11, 6.71, 50.06], [-5.27, 7.21, 49.38], [-2.85, 4.9, 48.17], [-2.05, 8.12, 47.91], [-5.25, 7.33, 47.53], [-2.96, 4.9, 46.31], [-4.62, 4.44, 45.66], [-2.5, 6.57, 45.66], [-7.36, 5.1, 45.64], [-5.29, 7.24, 44.97], [-2.01, 8.16, 43.49], [-6.89, 6.75, 42.8], [-4.81, 8.83, 42.8], [-4.15, 6.09, 42.82], [-2.95, 4.89, 42.14], [-1.99, 8.14, 40.89], [-5.29, 7.23, 40.59], [-8.58, 6.32, 40.29], [-2.02, 8.17, 39.04], [-3.68, 7.71, 38.38], [-5.77, 5.63, 38.38], [-6.43, 8.37, 38.36], [-8.56, 6.31, 37.69], [-5.28, 7.22, 36.21], [-4.56, 4.41, 35.52], [-2.47, 6.5, 35.52], [-7.42, 5.16, 35.54], [-2.03, 8.16, 34.84], [-5.08, 7.0, 33.64], [-8.5, 6.41, 33.33], [-2.16, 8.17, 33.0], [-5.19, 7.29, 31.82], [-6.83, 6.8, 31.22], [-4.92, 9.01, 31.26], [-3.92, 6.27, 30.9], [-6.47, 4.33, 30.41]], "largest_force_eV_per_A": 0.065}, "notes_on_the_results": {"warnings": ["Spin–orbit coupling may close or invert PbS's gap, so its edges may be out by a few tenths of an eV.", "The joined cell has rearranged, moving an atom of Pb in PbS by 1.9 Å, and another search could end elsewhere.", "The comparison with measurements had no search of the whole zone, and took every spin–orbit shift from r²SCAN, so it doesn't test how the edges of PbS are found here."]}, "run_times": ["structure search with the learned potential PET-MAD and D3 (197 atoms): 555 s on 16 vCPUs (AMD EPYC).", "r²SCAN+rVV10 potentials and edges of a bulk crystal in our DFT code, 2 runs (2 to 13 atoms): 5 to 6 s each on 16 vCPUs (AMD EPYC).", "HSE06 band edges of a bulk crystal in our DFT code, 2 runs (2 to 13 atoms): 8 to 11 s each on 16 vCPUs (AMD EPYC).", "r²SCAN+rVV10 relaxation of a slab in our DFT code, 3 runs (80 to 197 atoms): 32 to 1,785 s each on 16 vCPUs (AMD EPYC, Intel Xeon).", "r²SCAN+rVV10 single point of a slab in our DFT code, 3 runs (80 to 197 atoms): 23 to 385 s each on 16 vCPUs (AMD EPYC).", "HSE06 band edges of PbS, at listed points and over the zone, in our DFT code (2 atoms): 9 s on 16 vCPUs (AMD EPYC).", "HSE06 band edges of PbS over the zone, without and with spin–orbit coupling, each started from r²SCAN, in our DFT code (2 atoms): 54 s on 16 vCPUs (Intel Xeon).", "HSE06 band edges of Ba₃Nb₂O₈, at listed points and over the zone, in our DFT code (13 atoms): 20 s on 16 vCPUs (AMD EPYC)."]}